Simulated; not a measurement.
{"material": "P6₃/mmc Ta₄AlC₃(0001) on R-3 Y₆WO₁₂(11-20)", "family": "metals on semiconductors and insulators", "design": {"substrate": "Y6WO12", "film": "Ta4AlC3", "fit": 1}, "method": "One abrupt interface between two stoichiometric slabs in vacuum, at 0 K, with the film strained to the substrate. Indices are on the axes of each space group's standard setting. Each crystal was relaxed beforehand in r²SCAN+rVV10 in VASP. The learned potential PET-MAD ranked its faces and endings, and with D3 chose the arrangement, and but for magnetic metals and some other magnets set the film's thinning and inner displacements and each slab's far face, which DFT holds as they are. r²SCAN+rVV10 in our DFT code (PAW, 480 eV, dipole correction) relaxed up to 6 Å on each side of the interface, and the same atoms of each slab alone, for up to three pairs of endings. The values are those of the pair with the highest work of separation less the cost of its two cuts, which is the potential's less what the bare slabs gain in DFT. Band edges are those of the unstrained bulk crystals in HSE06, plus any spin–orbit shift from r²SCAN in VASP, lined up by the atoms' potentials in each slab's middle, and followed to the interface along any field there.", "check_against_measurements": {"summary": "The barriers were compared with published measurements on 249 pairs, whatever face was measured and with a pair's two barriers related by its measured gap, and were 0.45 eV off for electrons and 0.53 for holes (root mean square), with the largest misses on wide gaps. Their differences between two substrates under one metal beat predicting none, though for electrons only narrowly without the gaps of over 5 eV, but those between two metals on one substrate didn't: they were 0.44 eV off against 0.38, though 70% of those measured at 0.2 eV or more had the right sign. The works were compared with those of 62 pairs, mostly from liquid drops on ceramics or glass and then raised by 28% (the median by which the solid metals' calculated surface energies exceed their liquids' measured surface tensions), and were 0.76 J/m² too high on average, most of all on nitrides, SiC and diamond, and their differences were worse than predicting none (1.04 against 0.54 J/m²). The dipole is unchecked. Where two metals' barriers were calculated to differ by 0.65 eV or more, the measured difference was typically a third of that, so a ranking of metals is the calculation's, and may not hold in real contacts. The 25 electron barriers that were calculated at 0.6 eV or less, with 1.5 eV or more for holes, were 0.5 eV too low on average. About a fifth of the library was added after this comparison: most of its magnets, ordered alloys and semimetals, every crystal of over 24 atoms, and those with Pr, Nd or a noble gas. Eleven electron barriers with those metals, seven of them Cr's, were then 0.77 eV off, or 0.43 without Cr on BN, which was 2.2 eV too low. Three more were stopped unfinished.", "properties": {"electron barrier": {"bar": "missed, with an error in a change of substrate of 0.63 eV, against a bar of 0.40 and 1.31 for predicting no change", "least_change_taken_as_resolved": "0.65 eV"}, "hole barrier": {"bar": "missed, with an error in a change of substrate of 0.80 eV, against a bar of 0.40 and 1.71 for predicting no change", "least_change_taken_as_resolved": "0.8 eV"}}, "failed": {"a barrier's change between two metals on one substrate": "an error of 0.44 eV, against a bar of 0.40 and 0.38 for predicting no change", "work of separation": "an error in a change of 1.04 J/m², against a bar of 0.45 and 0.54 for predicting no change"}}, "known_limit": "Against measurements of liquid metals on crystals with a gap, this method's works of separation did worse than predicting no change. They are those of ideal, clean faces, and can be many times the measured ones, above all on diamond, SiC and nitrides.", "warnings": ["Nothing tests how far the two crystals would react in time, or whether this interface could be grown. Other faces, endings or oxygen contents can give very different values."], "substrate": {"formula": "Y6WO12", "space_group": "R-3", "lattice_lengths_A": [9.737, 9.737, 9.293], "face": "(11-20)", "cells_in_the_ending": 1, "outer_planes_before_relaxing": "YO, YO at 0.8 Å, O₂ at 1.1 Å, YO at 1.5 Å", "on_the_relaxed_bare_face": "each element's outermost atom lies at a depth of 0.0 Å for O, 0.0 Å for Y and 2.0 Å for W", "hse06_gap_eV": 4.42, "r2scan_rvv10_gap_without_spin_orbit_coupling_eV": 3.46, "spin_orbit_coupling_included": true, "bare_ionisation_energy_eV": 5.15, "bare_electron_affinity_eV": 0.74}, "film": {"formula": "Ta4AlC3", "space_group": "P6_3/mmc", "lattice_lengths_A": [3.118, 3.118, 24.13], "face": "(0001)", "cells_in_the_ending": 1, "outer_planes_before_relaxing": "Ta, C at 1.2 Å, Ta at 2.5 Å", "on_the_relaxed_bare_face": "each element's outermost atom lies at a depth of 0.0 Å for Ta, 1.1 Å for C and 9.7 Å for Al", "note": "The lattice lengths are the unstrained crystal's, and the bare levels the strained film's.", "bare_work_function_eV": 4.92}, "fit": "6 cells of Ta₄AlC₃(0001) on 1 of Y₆WO₁₂(11-20), with [1-210] along [1-10-1], in 52.2 Å² and 124 atoms; the film is strained by +4.1% and −0.7% in the plane and −1.4% along its normal", "values": {"electron_barrier_eV": 1.23, "hole_barrier_eV": 3.19, "work_of_separation_J_per_m2": 1.39, "shortest_distance_across_A": 2.0, "interface_dipole_eV": 2.96}, "standard_errors": {}, "definitions": {"electron_barrier_eV": "The substrate's conduction edge less the Fermi level.", "hole_barrier_eV": "The Fermi level less the substrate's valence edge.", "work_of_separation_J_per_m2": "The energy to part the interface into two relaxed slabs, with the film still strained.", "shortest_distance_across_A": "The shortest distance between an atom of the substrate and one of the film.", "interface_dipole_eV": "How far joining raises the film's levels against the substrate's, from where a common vacuum level puts them."}, "search": ["the learned potential PET-MAD, with D3's dispersion, relaxed 32 placings of 2 pairs of endings, and has a work of separation of 1.68 J/m² for this one", "Y₆WO₁₂ ends, before relaxing and in one cell of its face, in YO, YO at 0.8 Å, O₂ at 1.1 Å, YO at 1.5 Å", "Ta₄AlC₃ ends, before relaxing and in one cell of its face, in Ta, C at 1.2 Å, Ta at 2.5 Å"], "other_endings": ["in the same DFT with Ta₄AlC₃ ending in Al, Ta at 2.2 Å, which ranks 0.13 J/m² behind: electron barrier 1.69 eV, hole barrier 2.73 eV, dipole +1.97 eV and work of separation 1.28 J/m², with a bare work function of 4.39 eV for Ta₄AlC₃ and Al–O nearest across (its joined cell's furthest atom, of O, moved 0.61 Å)"], "bonding": "shortest distance across 2.00 Å (Ta–O, the film's atom first); contacts within 1.17 times their covalent radii and 0.7 Å of both atoms' shortest: Ta–O 3.8 per nm² at 2.00–2.04 Å, Ta–Y 5.7 per nm² at 2.87–4.03 Å", "structure": {"cell_A": [[6.418, 0.0, 0.0], [-1.934, 8.139, 0.0], [0.0, 0.0, 44.8]], "symbols": "Y O O Y O O Y O O W O O Y O O Y O O Y Y O O Y O O Y O O W O O Y O O Y O O Y Y O O Y O O Y O O W O O Y O O Y O O Y Y O O Y O O Y O O W O O Y O O Y O O Y Al Ta C Ta C Ta C Ta Al Ta C Ta C Ta C Ta Al Ta C Ta C Ta C Ta Al Ta C Ta C Ta C Ta Al Ta C Ta C Ta C Ta Al Ta C Ta C Ta C Ta", "substrate_atoms": 76, "positions_from_the_learned_potential_A": [[4.06, 0.94, 7.05], [1.24, 7.07, 7.05], [5.06, 2.82, 7.77], [-0.73, 7.63, 7.94], [2.21, 1.47, 7.79], [4.86, 5.54, 8.06], [2.58, 5.82, 8.34], [3.51, 8.03, 8.23], [0.83, 4.33, 8.7], [-0.94, 4.03, 9.08], [3.51, 3.97, 9.65], [1.13, 0.11, 9.96], [1.96, 2.3, 9.88], [-0.37, 2.58, 10.28], [2.26, 6.58, 10.28], [5.44, 0.36, 10.6], [-0.83, 5.13, 10.78], [3.43, 0.95, 11.11], [0.32, 7.11, 11.43], [3.25, 5.06, 11.68], [2.04, 3.12, 11.95], [4.27, 7.07, 12.38], [0.03, 3.76, 12.53], [1.28, 5.66, 12.74], [5.86, 1.5, 12.9], [3.48, 1.86, 13.15], [4.34, 3.97, 13.2], [1.86, 0.17, 13.46], [-1.93, 8.14, 13.98], [2.63, 7.97, 14.49], [0.14, 4.16, 14.75], [1.01, 6.28, 14.81], [-1.37, 6.64, 15.06], [3.21, 2.48, 15.22], [4.46, 4.38, 15.42], [0.22, 1.07, 15.57], [2.46, 5.01, 16.0], [1.28, 3.07, 16.25], [4.17, 1.0, 16.57], [1.06, 7.2, 16.83], [5.23, 3.0, 17.25], [-0.94, 7.83, 17.4], [2.24, 1.59, 17.6], [4.89, 5.57, 17.76], [2.51, 5.93, 18.02], [3.37, 8.04, 18.07], [0.89, 4.24, 18.33], [-0.97, 4.07, 18.85], [3.59, 3.9, 19.36], [1.11, 0.09, 19.62], [1.97, 2.21, 19.68], [-0.4, 2.57, 19.93], [2.24, 6.55, 20.09], [5.43, 0.31, 20.29], [-0.75, 5.14, 20.44], [3.41, 0.97, 20.87], [0.3, 7.12, 21.1], [3.18, 5.09, 21.45], [1.99, 3.11, 21.76], [4.34, 7.08, 22.02], [-0.02, 3.76, 22.23], [1.3, 5.69, 22.55], [5.76, 1.48, 22.42], [3.5, 1.73, 22.85], [4.24, 3.89, 23.06], [1.97, 0.07, 23.11], [6.36, 0.05, 23.64], [2.66, 8.01, 24.16], [0.12, 4.34, 24.47], [0.9, 6.52, 24.53], [-1.41, 6.73, 24.69], [3.65, 2.7, 25.94], [4.48, 4.64, 25.12], [0.5, 1.35, 24.77], [2.36, 5.26, 25.89], [1.46, 3.1, 25.56], [0.55, 4.52, 37.75], [2.13, 5.42, 35.59], [0.5, 6.31, 34.42], [0.58, 4.5, 33.14], [2.18, 5.39, 31.85], [0.58, 6.29, 30.55], [0.66, 4.5, 29.31], [2.21, 5.42, 27.87], [-1.16, 7.23, 37.75], [0.42, 8.13, 35.59], [0.72, 0.89, 34.42], [-1.13, 7.21, 33.14], [0.46, 8.11, 31.87], [0.78, 0.85, 30.6], [-1.09, 7.2, 29.29], [0.48, 8.07, 28.17], [5.48, 1.81, 37.75], [0.64, 2.71, 35.59], [5.43, 3.6, 34.42], [5.51, 1.79, 33.14], [0.68, 2.69, 31.85], [5.43, 3.57, 30.56], [5.5, 1.74, 29.3], [0.68, 2.67, 28.32], [3.76, 4.52, 37.75], [-1.08, 5.42, 35.59], [3.71, 6.31, 34.42], [3.79, 4.5, 33.14], [-1.04, 5.4, 31.85], [3.74, 6.27, 30.52], [3.83, 4.47, 29.19], [-0.94, 5.36, 28.2], [2.05, 7.23, 37.75], [3.63, 8.13, 35.59], [3.93, 0.89, 34.42], [2.08, 7.21, 33.14], [3.66, 8.1, 31.85], [3.95, 0.88, 30.54], [2.13, 7.2, 29.25], [3.71, 8.1, 28.16], [2.27, 1.81, 37.75], [3.85, 2.71, 35.59], [2.22, 3.6, 34.42], [2.3, 1.79, 33.14], [3.88, 2.68, 31.86], [2.32, 3.6, 30.51], [2.37, 1.77, 29.27], [3.92, 2.65, 27.89]], "relaxed_positions_A": [[4.06, 0.94, 7.05], [1.24, 7.07, 7.05], [5.06, 2.82, 7.77], [-0.73, 7.63, 7.94], [2.21, 1.47, 7.79], [4.86, 5.54, 8.06], [2.58, 5.82, 8.34], [3.51, 8.03, 8.23], [0.83, 4.33, 8.7], [-0.94, 4.03, 9.08], [3.51, 3.97, 9.65], [1.13, 0.11, 9.96], [1.96, 2.3, 9.88], [-0.37, 2.58, 10.28], [2.26, 6.58, 10.28], [5.44, 0.36, 10.6], [-0.83, 5.13, 10.78], [3.43, 0.95, 11.11], [0.32, 7.11, 11.43], [3.25, 5.06, 11.68], [2.04, 3.12, 11.95], [4.27, 7.07, 12.38], [0.03, 3.76, 12.53], [1.28, 5.66, 12.74], [5.86, 1.5, 12.9], [3.48, 1.86, 13.15], [4.34, 3.97, 13.2], [1.86, 0.17, 13.46], [-1.93, 8.14, 13.98], [2.63, 7.97, 14.49], [0.14, 4.16, 14.75], [1.01, 6.28, 14.81], [-1.37, 6.64, 15.06], [3.21, 2.48, 15.22], [4.46, 4.38, 15.42], [0.22, 1.07, 15.57], [2.46, 5.01, 16.0], [1.28, 3.07, 16.25], [4.17, 1.0, 16.57], [1.06, 7.2, 16.83], [5.23, 3.0, 17.25], [-0.94, 7.83, 17.4], [2.24, 1.59, 17.6], [4.89, 5.57, 17.76], [2.51, 5.93, 18.02], [3.37, 8.04, 18.07], [0.89, 4.24, 18.33], [-0.97, 4.07, 18.85], [3.59, 3.9, 19.36], [1.11, 0.09, 19.62], [1.97, 2.21, 19.68], [-0.4, 2.57, 19.93], [2.24, 6.55, 20.09], [5.43, 0.31, 20.29], [-0.75, 5.14, 20.44], [3.41, 0.97, 20.86], [0.29, 7.13, 21.11], [3.18, 5.09, 21.47], [1.99, 3.11, 21.75], [4.35, 7.07, 22.0], [-0.02, 3.75, 22.26], [1.31, 5.69, 22.54], [5.76, 1.49, 22.4], [3.52, 1.73, 22.85], [4.23, 3.9, 23.08], [1.98, 0.08, 23.11], [6.38, 0.05, 23.64], [2.67, 8.0, 24.12], [0.12, 4.35, 24.46], [0.93, 6.51, 24.52], [-1.39, 6.72, 24.67], [3.62, 2.71, 25.95], [4.48, 4.63, 25.15], [0.48, 1.36, 24.77], [2.33, 5.24, 25.9], [1.47, 3.12, 25.58], [0.53, 4.53, 37.81], [2.11, 5.43, 35.64], [0.48, 6.33, 34.47], [0.56, 4.51, 33.2], [2.14, 5.41, 31.89], [0.51, 6.3, 30.57], [0.63, 4.51, 29.32], [2.17, 5.42, 27.93], [-1.19, 7.25, 37.81], [0.39, 8.14, 35.64], [0.7, 0.9, 34.47], [-1.16, 7.22, 33.2], [0.42, 8.12, 31.91], [0.73, 0.86, 30.61], [-1.15, 7.22, 29.31], [0.42, 8.11, 28.19], [5.45, 1.82, 37.81], [0.61, 2.72, 35.64], [5.4, 3.61, 34.47], [5.48, 1.8, 33.2], [0.65, 2.71, 31.9], [5.42, 3.56, 30.57], [5.45, 1.76, 29.3], [0.65, 2.67, 28.3], [3.74, 4.53, 37.81], [-1.1, 5.43, 35.64], [3.69, 6.33, 34.47], [3.77, 4.51, 33.2], [-1.07, 5.41, 31.9], [3.71, 6.32, 30.55], [3.79, 4.49, 29.24], [-0.98, 5.4, 28.22], [2.02, 7.25, 37.81], [3.6, 8.14, 35.64], [3.9, 0.9, 34.47], [2.05, 7.22, 33.2], [3.63, 8.11, 31.9], [3.93, 0.9, 30.56], [2.09, 7.21, 29.27], [3.67, 8.12, 28.16], [2.24, 1.82, 37.81], [3.82, 2.72, 35.64], [2.19, 3.61, 34.47], [2.27, 1.8, 33.2], [3.85, 2.7, 31.9], [2.25, 3.61, 30.55], [2.33, 1.79, 29.31], [3.86, 2.67, 27.94]], "largest_force_eV_per_A": 0.05}, "run_times": ["structure search with the learned potential PET-MAD and D3 (124 atoms): 393 s on 16 vCPUs (AMD EPYC).", "r²SCAN+rVV10 potentials and edges of a bulk crystal in our DFT code (19 atoms): 6 s on 16 vCPUs (Intel Xeon).", "HSE06 band edges of a bulk crystal in our DFT code (19 atoms): 8 s on 60 vCPUs (AMD EPYC).", "r²SCAN+rVV10 relaxation of a slab in our DFT code, 5 runs (48 to 124 atoms): 45 to 1,030 s each on 16 vCPUs (Intel Xeon).", "r²SCAN+rVV10 single point of a slab in our DFT code, 5 runs (48 to 124 atoms): 35 to 277 s each on 16 vCPUs (Intel Xeon)."]}